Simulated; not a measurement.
{"material": "P-3m1 CaMg₂Sb₂(0001) on P-4m2 AlGaAs₂(100) [zincblende (110)]", "family": "junctions of semiconductors and insulators", "design": {"substrate": "AlGaAs2", "film": "CaMg2Sb2", "fit": 1}, "method": "One abrupt interface between two stoichiometric slabs in vacuum, at 0 K, with the film strained to the substrate. Indices are on the axes of each space group's standard setting. Each crystal was relaxed beforehand in r²SCAN+rVV10 in VASP. The learned potential PET-MAD ranked its faces and endings, and with D3 chose the arrangement, and but for magnetic metals and some other magnets set the film's thinning and inner displacements and each slab's far face, which DFT holds as they are. r²SCAN+rVV10 in our DFT code (PAW, 480 eV, dipole correction) relaxed up to 6 Å on each side of the interface, and the same atoms of each slab alone, for up to three pairs of endings. The values are those of the pair with the highest work of separation less the cost of its two cuts, which is the potential's less what the bare slabs gain in DFT. Band edges are those of the unstrained bulk crystals in HSE06, plus any spin–orbit shift from r²SCAN in VASP, lined up by the atoms' potentials in each slab's middle, and followed to the interface along any field there.", "check_against_measurements": {"summary": "The valence offsets were compared with published measurements on 103 pairs, whatever face was measured, and the conduction offsets on 40, many of them derived from measured gaps. They were 0.91 and 0.93 eV off (root mean square). Half of the valence offsets were within 0.38 eV, but 19 missed by over 1 eV, and the worst by 3.9 eV. Sorted afterwards, those with a face that is said to be made neutral by a partly filled plane, or with a warning of a field, did no better than predicting no change, and those with a gap of over 6 eV were about 1.2 eV off. The work and the dipole are unchecked. About a fifth of the library was added after this comparison: most of its magnets, ordered alloys and semimetals, every crystal of over 24 atoms, and those with Pr, Nd or a noble gas.", "properties": {"valence offset": {"bar": "missed, with a mean error in a change of 0.92 eV, against a bar of 0.35 and 1.76 for predicting no change", "least_change_taken_as_resolved": "0.95 eV"}, "conduction offset": {"bar": "missed, with a mean error in a change of 0.70 eV, against a bar of 0.35 and 1.42 for predicting no change", "least_change_taken_as_resolved": "0.95 eV"}}}, "warnings": ["Under this face, AlGaAs₂'s ordered cell has planes with unlike shares of Ga and Al, where a random alloy's are alike. So its bare levels and the values belong to this ordering and ending, and needn't be the alloy's.", "AlGaAs₂ is a small ordered cell, which stands for a crystal whose mixed atoms are usually disordered. Its gap and band edges may differ from a random one's by a few tenths of an eV.", "Nothing tests how far the two crystals would react in time, or whether this interface could be grown. Other faces, endings or oxygen contents can give very different values."], "substrate": {"formula": "AlGaAs2", "space_group": "P-4m2", "lattice_lengths_A": [3.996, 3.996, 5.672], "face": "(100)", "cells_in_the_ending": 1, "outer_planes_before_relaxing": "AlAs, GaAs at 2.0 Å", "on_the_relaxed_bare_face": "each element's outermost atom lies at a depth of 0.0 Å for As, 0.7 Å for Al and 2.2 Å for Ga", "hse06_gap_eV": 1.75, "r2scan_rvv10_gap_without_spin_orbit_coupling_eV": 1.46, "spin_orbit_coupling_included": true, "bare_ionisation_energy_eV": 5.41, "bare_electron_affinity_eV": 3.66}, "film": {"formula": "CaMg2Sb2", "space_group": "P-3m1", "lattice_lengths_A": [4.652, 4.652, 7.538], "face": "(0001)", "cells_in_the_ending": 1, "outer_planes_before_relaxing": "Mg, Sb at 0.9 Å, Ca at 2.8 Å", "on_the_relaxed_bare_face": "each element's outermost atom lies at a depth of 0.0 Å for Mg, 0.7 Å for Sb and 2.6 Å for Ca", "note": "The lattice lengths are the unstrained crystal's, and the bare levels the strained film's.", "hse06_gap_eV": 1.17, "r2scan_rvv10_gap_without_spin_orbit_coupling_eV": 1.15, "spin_orbit_coupling_included": true, "bare_ionisation_energy_eV": 3.64, "bare_electron_affinity_eV": 2.47}, "fit": "5 cells of CaMg₂Sb₂(0001) on 4 of AlGaAs₂(100), with [1-100] along [010], in 90.7 Å² and 171 atoms; the film is strained by −0.8% and −2.5% in the plane and +1.1% along its normal", "values": {"valence_offset_eV": 0.54, "conduction_offset_eV": -0.04, "work_of_separation_J_per_m2": 0.82, "shortest_distance_across_A": 2.54, "interface_dipole_eV": -1.23, "alignment": "between types I and II, as the two conduction edges are nearly level"}, "standard_errors": {}, "definitions": {"valence_offset_eV": "The film's valence edge less the substrate's.", "conduction_offset_eV": "The film's conduction edge less the substrate's.", "work_of_separation_J_per_m2": "The energy to part the interface into two relaxed slabs, with the film still strained.", "shortest_distance_across_A": "The shortest distance between an atom of the substrate and one of the film.", "interface_dipole_eV": "How far joining raises the film's levels against the substrate's, from where a common vacuum level puts them."}, "search": ["the learned potential PET-MAD, with D3's dispersion, relaxed 32 placings of 2 pairs of endings, and has a work of separation of 0.86 J/m² for this one", "AlGaAs₂ ends, before relaxing and in one cell of its face, in AlAs, GaAs at 2.0 Å", "CaMg₂Sb₂ ends, before relaxing and in one cell of its face, in Mg, Sb at 0.9 Å, Ca at 2.8 Å", "AlGaAs₂'s indices are on its ordered cell's axes, and its (100) is the (110) face of its parent zincblende"], "other_endings": ["in the same DFT with AlGaAs₂ ending in GaAs, AlAs at 2.0 Å, which ranks 0.14 J/m² behind: valence offset +0.63 eV, conduction offset +0.05 eV, dipole −1.25 eV and work of separation 0.69 J/m², with a bare ionisation energy of 5.52 eV for AlGaAs₂ and Mg–As nearest across (its joined cell's furthest atom, of Mg, moved 0.62 Å)"], "bonding": "shortest distance across 2.54 Å (Mg–As, the film's atom first); contacts within 1.17 times their covalent radii and 0.7 Å of both atoms' shortest: Mg–As 5.5 per nm² at 2.54–2.96 Å, Sb–Al 3.3 per nm² at 2.79–2.90 Å", "structure": {"cell_A": [[-7.992, 0.0, 0.0], [-3.996, -11.344, 0.0], [0.0, 0.0, 60.48]], "symbols": "Ga As Al As Ga As Al As Ga As Al As Ga As Al As Ga As Al As Ga As Al As Ga As Al As Ga As Al As Ga As Al As Ga As Al As Ga As Al As Ga As Al As Ga As Al As Ga As Al As Ga As Al As Ga As Al As Ga As Al As Ga As Al As Ga As Al As Ga As Al As Ga As Al As Ga As Al As Ga As Al As Ga As Al As Mg Sb Ca Sb Mg Mg Sb Ca Sb Mg Mg Sb Ca Sb Mg Mg Sb Ca Sb Mg Mg Sb Ca Sb Mg Mg Sb Ca Sb Mg Mg Sb Ca Sb Mg Mg Sb Ca Sb Mg Mg Sb Ca Sb Mg Mg Sb Ca Sb Mg Mg Sb Ca Sb Mg Mg Sb Ca Sb Mg Mg Sb Ca Sb Mg Mg Sb Ca Sb Mg Mg Sb Ca Sb Mg", "substrate_atoms": 96, "positions_from_the_learned_potential_A": [[-7.99, -6.09, 8.41], [-6.0, -1.59, 7.72], [-5.99, -2.83, 9.85], [-7.99, -4.24, 9.97], [-7.99, -5.69, 11.97], [-5.99, -1.46, 11.93], [-5.99, -2.84, 13.95], [-7.99, -4.25, 13.95], [-7.99, -5.67, 15.94], [-5.99, -1.42, 15.94], [-5.99, -2.84, 17.94], [-7.99, -4.25, 17.94], [-7.99, -5.67, 19.94], [-5.99, -1.42, 19.94], [-5.99, -2.84, 21.94], [-7.99, -4.25, 21.94], [-7.99, -5.67, 23.94], [-5.99, -1.42, 23.94], [-6.0, -2.8, 25.98], [-7.98, -4.23, 25.9], [-7.98, -5.65, 27.88], [-6.02, -1.45, 28.08], [-6.03, -3.11, 30.03], [-8.1, -4.36, 29.89], [-4.0, -6.09, 8.41], [-2.0, -1.59, 7.72], [-2.0, -2.83, 9.85], [-4.0, -4.24, 9.97], [-3.99, -5.69, 11.97], [-2.0, -1.46, 11.93], [-2.0, -2.84, 13.95], [-4.0, -4.25, 13.95], [-4.0, -5.67, 15.94], [-2.0, -1.42, 15.94], [-2.0, -2.84, 17.94], [-4.0, -4.25, 17.94], [-4.0, -5.67, 19.94], [-2.0, -1.42, 19.94], [-2.0, -2.84, 21.94], [-4.0, -4.25, 21.94], [-4.0, -5.67, 23.94], [-2.0, -1.42, 23.94], [-1.98, -2.82, 25.95], [-4.0, -4.21, 25.9], [-4.02, -5.64, 27.87], [-1.96, -1.39, 27.97], [-2.02, -2.8, 29.98], [-3.96, -4.3, 29.86], [-4.0, -0.42, 8.41], [-6.0, -7.26, 7.72], [-5.99, -8.5, 9.85], [-7.99, -9.91, 9.97], [-3.99, -0.02, 11.97], [-5.99, -7.13, 11.93], [-5.99, -8.51, 13.95], [-7.99, -9.92, 13.95], [-4.0, 0.0, 15.94], [-5.99, -7.09, 15.94], [-5.99, -8.51, 17.94], [-7.99, -9.92, 17.94], [-4.0, 0.0, 19.94], [-5.99, -7.09, 19.94], [-5.99, -8.51, 21.94], [-7.99, -9.92, 21.94], [-4.0, 0.0, 23.94], [-5.99, -7.09, 23.94], [-6.01, -8.49, 25.97], [-7.99, -9.94, 25.93], [-4.0, -0.07, 27.88], [-5.98, -7.08, 28.01], [-6.01, -8.55, 30.02], [-7.97, -9.96, 29.82], [-7.99, -0.42, 8.41], [-9.99, -7.26, 7.72], [-9.99, -8.5, 9.85], [-4.0, -9.91, 9.97], [-7.99, -0.02, 11.97], [-9.99, -7.13, 11.93], [-9.99, -8.51, 13.95], [-4.0, -9.92, 13.95], [0.0, 0.0, 15.94], [-9.99, -7.09, 15.94], [-9.99, -8.51, 17.94], [-4.0, -9.92, 17.94], [0.0, 0.0, 19.94], [-9.99, -7.09, 19.94], [-9.99, -8.51, 21.94], [-4.0, -9.92, 21.94], [0.0, 0.0, 23.94], [-9.99, -7.09, 23.94], [-9.99, -8.53, 25.88], [-4.01, -9.9, 25.92], [-11.96, -11.32, 27.9], [-10.01, -7.04, 27.81], [-9.99, -8.78, 29.42], [-3.99, -10.01, 30.04], [-6.14, -3.63, 52.76], [-7.49, -1.36, 52.11], [-4.81, -1.36, 50.14], [-6.15, -3.63, 48.29], [-7.49, -1.36, 47.34], [-6.14, -3.63, 45.37], [-7.49, -1.36, 44.42], [-4.82, -1.36, 42.54], [-6.15, -3.63, 40.67], [-7.49, -1.36, 39.72], [-6.14, -3.63, 37.75], [-7.5, -1.37, 36.82], [-4.81, -1.4, 34.98], [-6.28, -3.22, 32.9], [-7.51, -0.71, 31.89], [-2.14, -5.9, 52.76], [-3.49, -3.63, 52.11], [-8.81, -3.63, 50.14], [-2.15, -5.9, 48.29], [-3.5, -3.63, 47.34], [-2.15, -5.9, 45.37], [-3.49, -3.63, 44.42], [-8.82, -3.63, 42.54], [-2.15, -5.9, 40.67], [-3.5, -3.63, 39.72], [-2.15, -5.9, 37.75], [-3.49, -3.64, 36.79], [-8.85, -3.59, 34.86], [-2.16, -6.03, 33.29], [-3.64, -3.94, 32.37], [-10.14, -10.44, 52.76], [-3.49, -8.17, 52.11], [-8.81, -8.17, 50.14], [-10.15, -10.44, 48.29], [-3.5, -8.17, 47.34], [-10.14, -10.44, 45.37], [-3.49, -8.17, 44.42], [-8.82, -8.17, 42.54], [-10.15, -10.44, 40.67], [-3.5, -8.17, 39.72], [-10.14, -10.44, 37.75], [-3.51, -8.17, 36.83], [-8.77, -8.12, 35.02], [-10.15, -10.41, 33.58], [-3.43, -8.3, 32.34], [-6.14, -8.17, 52.76], [-7.49, -5.9, 52.11], [-4.81, -5.9, 50.14], [-6.15, -8.17, 48.29], [-7.49, -5.9, 47.34], [-6.14, -8.17, 45.37], [-7.49, -5.9, 44.42], [-4.82, -5.9, 42.54], [-6.15, -8.17, 40.67], [-7.49, -5.9, 39.72], [-6.14, -8.17, 37.75], [-7.47, -5.87, 36.8], [-4.84, -5.93, 34.94], [-6.21, -8.05, 32.76], [-7.65, -5.63, 32.1], [-2.14, -1.36, 52.76], [-7.49, -10.44, 52.11], [-4.81, -10.44, 50.14], [-2.15, -1.36, 48.29], [-7.49, -10.44, 47.34], [-2.15, -1.36, 45.37], [-7.49, -10.44, 44.42], [-4.82, -10.44, 42.54], [-2.15, -1.36, 40.67], [-7.49, -10.44, 39.72], [-2.15, -1.36, 37.75], [-7.47, -10.44, 36.81], [-4.87, -10.46, 34.96], [-2.12, -1.52, 32.58], [-7.71, -10.55, 32.28]], "relaxed_positions_A": [[-7.99, -6.09, 8.41], [-6.0, -1.59, 7.72], [-5.99, -2.83, 9.85], [-7.99, -4.24, 9.97], [-7.99, -5.69, 11.97], [-5.99, -1.46, 11.93], [-5.99, -2.84, 13.95], [-7.99, -4.25, 13.95], [-7.99, -5.67, 15.94], [-5.99, -1.42, 15.94], [-5.99, -2.84, 17.94], [-7.99, -4.25, 17.94], [-7.99, -5.67, 19.94], [-5.99, -1.42, 19.94], [-5.99, -2.84, 21.94], [-7.99, -4.25, 21.94], [-7.99, -5.67, 23.94], [-5.99, -1.42, 23.94], [-6.0, -2.81, 25.99], [-7.98, -4.24, 25.9], [-7.99, -5.65, 27.89], [-6.02, -1.46, 28.08], [-6.04, -3.12, 30.03], [-8.11, -4.36, 29.89], [-4.0, -6.09, 8.41], [-2.0, -1.59, 7.72], [-2.0, -2.83, 9.85], [-4.0, -4.24, 9.97], [-3.99, -5.69, 11.97], [-2.0, -1.46, 11.93], [-2.0, -2.84, 13.95], [-4.0, -4.25, 13.95], [-4.0, -5.67, 15.94], [-2.0, -1.42, 15.94], [-2.0, -2.84, 17.94], [-4.0, -4.25, 17.94], [-4.0, -5.67, 19.94], [-2.0, -1.42, 19.94], [-2.0, -2.84, 21.94], [-4.0, -4.25, 21.94], [-4.0, -5.67, 23.94], [-2.0, -1.42, 23.94], [-1.98, -2.82, 25.96], [-4.0, -4.22, 25.91], [-4.02, -5.65, 27.87], [-1.96, -1.39, 27.98], [-2.03, -2.79, 30.0], [-3.95, -4.3, 29.86], [-4.0, -0.42, 8.41], [-6.0, -7.26, 7.72], [-5.99, -8.5, 9.85], [-7.99, -9.91, 9.97], [-3.99, -0.02, 11.97], [-5.99, -7.13, 11.93], [-5.99, -8.51, 13.95], [-7.99, -9.92, 13.95], [-4.0, 0.0, 15.94], [-5.99, -7.09, 15.94], [-5.99, -8.51, 17.94], [-7.99, -9.92, 17.94], [-4.0, 0.0, 19.94], [-5.99, -7.09, 19.94], [-5.99, -8.51, 21.94], [-7.99, -9.92, 21.94], [-4.0, 0.0, 23.94], [-5.99, -7.09, 23.94], [-6.01, -8.49, 25.98], [-7.99, -9.94, 25.92], [-4.01, -0.07, 27.88], [-5.99, -7.08, 28.02], [-6.01, -8.56, 30.03], [-7.98, -9.97, 29.83], [-7.99, -0.42, 8.41], [-9.99, -7.26, 7.72], [-9.99, -8.5, 9.85], [-4.0, -9.91, 9.97], [-7.99, -0.02, 11.97], [-9.99, -7.13, 11.93], [-9.99, -8.51, 13.95], [-4.0, -9.92, 13.95], [0.0, 0.0, 15.94], [-9.99, -7.09, 15.94], [-9.99, -8.51, 17.94], [-4.0, -9.92, 17.94], [0.0, 0.0, 19.94], [-9.99, -7.09, 19.94], [-9.99, -8.51, 21.94], [-4.0, -9.92, 21.94], [0.0, 0.0, 23.94], [-9.99, -7.09, 23.94], [-9.99, -8.53, 25.89], [-4.01, -9.91, 25.91], [-11.95, -11.32, 27.89], [-10.01, -7.05, 27.83], [-9.99, -8.8, 29.44], [-4.0, -10.03, 30.04], [-6.14, -3.63, 52.8], [-7.48, -1.36, 52.15], [-4.81, -1.36, 50.18], [-6.15, -3.63, 48.33], [-7.49, -1.36, 47.38], [-6.14, -3.63, 45.42], [-7.48, -1.36, 44.46], [-4.82, -1.36, 42.59], [-6.15, -3.63, 40.71], [-7.49, -1.36, 39.76], [-6.14, -3.63, 37.8], [-7.5, -1.38, 36.85], [-4.83, -1.4, 35.02], [-6.27, -3.24, 32.92], [-7.51, -0.71, 31.91], [-2.14, -5.9, 52.8], [-3.49, -3.63, 52.15], [-8.8, -3.63, 50.18], [-2.15, -5.9, 48.33], [-3.5, -3.63, 47.38], [-2.14, -5.9, 45.42], [-3.49, -3.63, 44.46], [-8.81, -3.63, 42.59], [-2.15, -5.9, 40.71], [-3.5, -3.63, 39.76], [-2.14, -5.9, 37.8], [-3.49, -3.64, 36.82], [-8.85, -3.59, 34.89], [-2.16, -6.03, 33.3], [-3.64, -3.96, 32.37], [-10.13, -10.44, 52.8], [-3.49, -8.17, 52.15], [-8.8, -8.17, 50.18], [-10.14, -10.44, 48.33], [-3.5, -8.17, 47.38], [-10.14, -10.44, 45.42], [-3.49, -8.17, 44.46], [-8.81, -8.17, 42.59], [-10.14, -10.44, 40.71], [-3.5, -8.17, 39.76], [-10.14, -10.44, 37.8], [-3.51, -8.17, 36.87], [-8.77, -8.13, 35.06], [-10.14, -10.4, 33.58], [-3.42, -8.29, 32.36], [-6.14, -8.17, 52.8], [-7.48, -5.9, 52.15], [-4.81, -5.9, 50.18], [-6.15, -8.17, 48.33], [-7.49, -5.9, 47.38], [-6.14, -8.17, 45.42], [-7.48, -5.9, 44.46], [-4.82, -5.9, 42.59], [-6.15, -8.17, 40.71], [-7.49, -5.9, 39.76], [-6.14, -8.17, 37.8], [-7.47, -5.87, 36.83], [-4.83, -5.94, 34.98], [-6.2, -8.05, 32.76], [-7.65, -5.64, 32.11], [-2.14, -1.36, 52.8], [-7.48, -10.44, 52.15], [-4.81, -10.44, 50.18], [-2.15, -1.36, 48.33], [-7.49, -10.44, 47.38], [-2.14, -1.36, 45.42], [-7.48, -10.44, 44.46], [-4.82, -10.44, 42.59], [-2.15, -1.36, 40.71], [-7.49, -10.44, 39.76], [-2.14, -1.36, 37.8], [-7.47, -10.45, 36.84], [-4.85, -10.45, 35.01], [-2.13, -1.53, 32.58], [-7.71, -10.55, 32.29]], "largest_force_eV_per_A": 0.03}, "run_times": ["structure search with the learned potential PET-MAD and D3 (171 atoms): 238 s on 16 vCPUs (AMD EPYC).", "r²SCAN+rVV10 potentials and edges of a bulk crystal in our DFT code, 2 runs (4 to 5 atoms): 6 to 7 s each on 16 vCPUs (Intel Xeon).", "HSE06 band edges of a bulk crystal in our DFT code, 2 runs (4 to 5 atoms): 7 to 9 s each on 16 vCPUs (AMD EPYC).", "r²SCAN+rVV10 relaxation of a slab in our DFT code, 5 runs (75 to 171 atoms): 70 to 504 s each on 16 vCPUs (Intel Xeon).", "r²SCAN+rVV10 single point of a slab in our DFT code, 5 runs (75 to 171 atoms): 58 to 487 s each on 16 vCPUs (AMD EPYC, Intel Xeon)."]}